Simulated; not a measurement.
{"material": "Fm-3m TaN(100) on I4/mmm Ca₄As₂O(001)", "family": "metals on semiconductors and insulators", "design": {"substrate": "Ca4As2O", "film": "TaN Fm-3m", "fit": 1}, "method": "One abrupt interface between two stoichiometric slabs in vacuum, at 0 K, with the film strained to the substrate. Indices are on the axes of each space group's standard setting. Each crystal was relaxed beforehand in r²SCAN+rVV10 in VASP. The learned potential PET-MAD ranked its faces and endings, and with D3 chose the arrangement, and but for magnetic metals and some other magnets set the film's thinning and inner displacements and each slab's far face, which DFT holds as they are. r²SCAN+rVV10 in our DFT code (PAW, 480 eV, dipole correction) relaxed up to 6 Å on each side of the interface, and the same atoms of each slab alone, for up to three pairs of endings. The values are those of the pair with the highest work of separation less the cost of its two cuts, which is the potential's less what the bare slabs gain in DFT. Band edges are those of the unstrained bulk crystals in HSE06, plus any spin–orbit shift from r²SCAN in VASP, lined up by the atoms' potentials in each slab's middle, and followed to the interface along any field there.", "check_against_measurements": {"summary": "The barriers were compared with published measurements on 249 pairs, whatever face was measured and with a pair's two barriers related by its measured gap, and were 0.45 eV off for electrons and 0.53 for holes (root mean square), with the largest misses on wide gaps. Their differences between two substrates under one metal beat predicting none, though for electrons only narrowly without the gaps of over 5 eV, but those between two metals on one substrate didn't: they were 0.44 eV off against 0.38, though 70% of those measured at 0.2 eV or more had the right sign. The works were compared with those of 62 pairs, mostly from liquid drops on ceramics or glass and then raised by 28% (the median by which the solid metals' calculated surface energies exceed their liquids' measured surface tensions), and were 0.76 J/m² too high on average, most of all on nitrides, SiC and diamond, and their differences were worse than predicting none (1.04 against 0.54 J/m²). The dipole is unchecked. Where two metals' barriers were calculated to differ by 0.65 eV or more, the measured difference was typically a third of that, so a ranking of metals is the calculation's, and may not hold in real contacts. The 25 electron barriers that were calculated at 0.6 eV or less, with 1.5 eV or more for holes, were 0.5 eV too low on average. About a fifth of the library was added after this comparison: most of its magnets, ordered alloys and semimetals, every crystal of over 24 atoms, and those with Pr, Nd or a noble gas. Eleven electron barriers with those metals, seven of them Cr's, were then 0.77 eV off, or 0.43 without Cr on BN, which was 2.2 eV too low. Three more were stopped unfinished.", "properties": {"electron barrier": {"bar": "missed, with an error in a change of substrate of 0.63 eV, against a bar of 0.40 and 1.31 for predicting no change", "least_change_taken_as_resolved": "0.65 eV"}, "hole barrier": {"bar": "missed, with an error in a change of substrate of 0.80 eV, against a bar of 0.40 and 1.71 for predicting no change", "least_change_taken_as_resolved": "0.8 eV"}}, "failed": {"a barrier's change between two metals on one substrate": "an error of 0.44 eV, against a bar of 0.40 and 0.38 for predicting no change", "work of separation": "an error in a change of 1.04 J/m², against a bar of 0.45 and 0.54 for predicting no change"}}, "known_limit": "Against measurements of liquid metals on crystals with a gap, this method's works of separation did worse than predicting no change. They are those of ideal, clean faces, and can be many times the measured ones, above all on diamond, SiC and nitrides. Our DFT code often warns that a k-mesh, which is shifted off Γ, lacks the crystal's symmetry. For 107 bulk crystals with that warning, the HSE06 gaps were within 0.1 eV of VASP's. Its effect on the slabs is untested.", "warnings": ["Nothing tests how far the two crystals would react in time, or whether this interface could be grown. Other faces, endings or oxygen contents can give very different values."], "caution": "Some of these results are doubtful; see the notes after them.", "substrate": {"formula": "Ca4As2O", "space_group": "I4/mmm", "lattice_lengths_A": [4.53, 4.53, 15.358], "face": "(001)", "cells_in_the_ending": 1, "outer_planes_before_relaxing": "Ca, As at 0.5 Å, Ca₂O at 2.6 Å", "on_the_relaxed_bare_face": "each element's outermost atom lies at a depth of 0.0 Å for Ca, 0.4 Å for As and 2.5 Å for O", "hse06_gap_eV": 1.86, "r2scan_rvv10_gap_without_spin_orbit_coupling_eV": 1.55, "spin_orbit_coupling_included": true, "bare_ionisation_energy_eV": 3.9, "bare_electron_affinity_eV": 2.05}, "film": {"formula": "TaN", "space_group": "Fm-3m", "lattice_lengths_A": [4.389, 4.389, 4.389], "face": "(100)", "cells_in_the_ending": 1, "outer_planes_before_relaxing": "TaN, TaN at 2.2 Å", "on_the_relaxed_bare_face": "each element's outermost atom lies at a depth of 0.0 Å for N and 0.3 Å for Ta", "note": "The lattice lengths are the unstrained crystal's, and the bare levels the strained film's.", "bare_work_function_eV": 2.87}, "fit": "2 cells of TaN(100) on 1 of Ca₄As₂O(001), with [010] along [010], in 20.5 Å² and 45 atoms; the film is strained by +3.2% and +3.2% in the plane and −1.1% along its normal", "values": {"electron_barrier_eV": 0.3, "hole_barrier_eV": 1.56, "work_of_separation_J_per_m2": 1.39, "shortest_distance_across_A": 2.63, "interface_dipole_eV": 0.52}, "standard_errors": {}, "definitions": {"electron_barrier_eV": "The substrate's conduction edge less the Fermi level.", "hole_barrier_eV": "The Fermi level less the substrate's valence edge.", "work_of_separation_J_per_m2": "The energy to part the interface into two relaxed slabs, with the film still strained.", "shortest_distance_across_A": "The shortest distance between an atom of the substrate and one of the film.", "interface_dipole_eV": "How far joining raises the film's levels against the substrate's, from where a common vacuum level puts them."}, "search": ["the learned potential PET-MAD, with D3's dispersion, relaxed 32 placings, and has a work of separation of 1.22 J/m² for this one", "Ca₄As₂O ends, before relaxing and in one cell of its face, in Ca, As at 0.5 Å, Ca₂O at 2.6 Å", "TaN ends, before relaxing and in one cell of its face, in TaN, TaN at 2.2 Å"], "other_endings": [], "bonding": "shortest distance across 2.63 Å (N–Ca, the film's atom first); contacts within 1.17 times their covalent radii and 0.7 Å of both atoms' shortest: N–Ca 9.7 per nm² at 2.63–2.72 Å, Ta–Ca 9.7 per nm² at 3.04 Å, Ta–As 9.7 per nm² at 3.10–3.11 Å", "structure": {"cell_A": [[4.53, 0.0, 0.0], [0.0, 4.53, 0.0], [0.0, 0.0, 48.0]], "symbols": "Ca As Ca Ca O As Ca Ca As Ca Ca O As Ca Ca As Ca Ca O As Ca Ta N Ta N Ta N Ta N Ta N Ta N Ta N Ta N Ta N Ta N Ta N Ta N", "substrate_atoms": 21, "positions_from_the_learned_potential_A": [[0.0, 0.0, 7.17], [2.26, 2.26, 7.57], [2.26, 0.0, 9.69], [4.53, 2.27, 9.69], [4.53, 4.53, 9.64], [2.27, 2.27, 11.79], [0.0, 0.0, 12.32], [2.27, 2.27, 14.73], [0.0, 0.0, 15.26], [0.0, 2.27, 17.36], [2.27, 0.0, 17.36], [2.27, 2.27, 17.36], [4.53, 4.53, 19.47], [2.27, 2.27, 20.0], [0.0, 0.0, 22.41], [2.27, 2.27, 22.94], [2.26, 0.01, 25.0], [0.01, 2.26, 25.0], [4.53, 4.53, 25.04], [2.31, 2.31, 27.16], [4.43, 4.43, 27.51], [3.45, 3.56, 40.53], [3.46, 1.31, 40.83], [3.64, 1.42, 38.58], [3.64, 3.69, 38.46], [3.42, 3.49, 36.32], [3.39, 1.21, 36.38], [3.66, 1.44, 34.21], [3.68, 3.73, 34.2], [3.53, 3.45, 32.01], [3.47, 1.13, 32.08], [3.49, 1.52, 30.0], [3.72, 3.72, 29.84], [1.18, 1.3, 40.53], [1.2, 3.57, 40.83], [1.37, 3.69, 38.58], [1.38, 1.43, 38.46], [1.15, 1.23, 36.32], [1.13, 3.47, 36.38], [1.41, 3.4, 34.19], [1.4, 1.11, 34.22], [1.17, 1.43, 32.07], [1.24, 3.73, 32.06], [1.52, 3.42, 29.99], [1.27, 1.23, 29.94]], "relaxed_positions_A": [[0.0, 0.0, 7.17], [2.26, 2.26, 7.57], [2.26, 0.0, 9.69], [4.53, 2.27, 9.69], [4.53, 4.53, 9.64], [2.27, 2.27, 11.79], [0.0, 0.0, 12.32], [2.27, 2.27, 14.73], [0.0, 0.0, 15.26], [0.0, 2.27, 17.36], [2.27, 0.0, 17.36], [2.27, 2.27, 17.36], [4.53, 4.53, 19.47], [2.27, 2.27, 20.0], [0.0, 0.0, 22.41], [2.27, 2.27, 22.94], [2.26, -0.0, 25.02], [-0.0, 2.26, 25.03], [4.53, 4.53, 24.99], [2.27, 2.27, 27.16], [4.51, 4.51, 27.56], [3.35, 3.44, 40.48], [3.36, 1.19, 40.79], [3.53, 1.3, 38.54], [3.54, 3.57, 38.42], [3.32, 3.37, 36.28], [3.29, 1.09, 36.34], [3.34, 1.32, 34.14], [3.59, 3.58, 34.16], [3.51, 3.3, 31.99], [3.33, 0.96, 32.02], [3.25, 1.36, 29.96], [3.55, 3.56, 29.82], [1.08, 1.17, 40.48], [1.1, 3.45, 40.79], [1.27, 3.57, 38.54], [1.28, 1.31, 38.42], [1.05, 1.11, 36.28], [1.03, 3.35, 36.34], [1.36, 3.3, 34.17], [1.08, 1.05, 34.16], [1.0, 1.28, 32.0], [1.19, 3.6, 32.04], [1.34, 3.24, 29.96], [1.02, 1.03, 29.84]], "largest_force_eV_per_A": 0.048}, "notes_on_the_results": {"warnings": ["In the joined cell, through much of the slab of TaN, some distances between neighbours have changed by about 0.3 Å beyond any strain, so it may no longer have the structure that is named."]}, "run_times": ["structure search with the learned potential PET-MAD and D3 (45 atoms): 69 s on 16 vCPUs (AMD EPYC).", "r²SCAN+rVV10 potentials and edges of a bulk crystal in our DFT code (7 atoms): 5 s on 16 vCPUs (AMD EPYC).", "HSE06 band edges of a bulk crystal in our DFT code (7 atoms): 9 s on 16 vCPUs (AMD EPYC).", "r²SCAN+rVV10 relaxation of a slab in our DFT code, 3 runs (21 to 45 atoms): 20 to 312 s each on 16 vCPUs (Intel Xeon).", "r²SCAN+rVV10 single point of a slab in our DFT code, 3 runs (21 to 45 atoms): 32 to 175 s each on 16 vCPUs (Intel Xeon)."]}